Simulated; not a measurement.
{"material": "amorphous Si₉₅Sc₅ oxynitride with 23% N", "family": "silicate, aluminate and oxynitride glasses", "design": {"Al": 0, "Mg": 0, "Sr": 0, "La": 0, "Y": 0, "Sc": 5, "Ta": 0, "Ti": 0, "nitrogen": 23}, "nominal_atomic_percent": {"Si": 34.28, "Sc": 1.8, "O": 49.22, "N": 14.7}, "method": "One small cell of this glass, which a learned potential quenched from the melt. r²SCAN in the DFT code relaxed the atoms without spin, in a cell whose volume the potential had set, and HSE06 was run on the result. A gap lies between a cell's highest filled and lowest empty levels at Γ, so tail and defect states count. The formation energy is from the elements' crystals and O₂ and N₂ molecules, with no correction. The quench is many orders of magnitude faster than any real melt's, and the glass has no hydrogen or pores, so a deposited film may be denser or lighter. This composition may crystallise, unmix or lose nitrogen when it is really melted.", "check_against_measurements": "None of these values has been checked against measurements.", "atoms_in_the_cell": {"N": 11, "O": 39, "Sc": 1, "Si": 27}, "shows_crystalline_order": false, "formation_energy_ev_per_atom": -2.445, "r2scan_gap_ev": 4.152, "hse06_gap_ev": 5.167, "relaxation": {"converged": true, "steps": 4, "energy_change_ev": -0.081, "largest_force_left_ev_per_angstrom": 0.053}, "structure_from_the_learned_potential": {"cubic_cell_side_angstrom": 10.144, "positions_angstrom": {"N": [[2.046, 6.159, 4.491], [0.566, 10.128, 8.169], [3.086, 2.764, 1.427], [4.17, 2.527, 6.012], [5.564, 1.199, 1.883], [4.884, 5.056, 5.484], [1.178, 3.547, 5.825], [8.996, 1.8, 6.862], [5.576, 3.51, 2.941], [7.916, 9.544, 8.061], [1.992, 0.769, 5.695]], "O": [[3.17, 9.301, 7.58], [9.988, 1.174, 4.512], [8.617, 4.263, 8.189], [2.53, 7.185, 9.537], [1.596, 0.815, 2.743], [3.876, 1.434, 3.773], [8.339, 8.073, 4.011], [8.561, 4.796, 2.543], [1.423, 9.257, 0.435], [2.428, 1.849, 7.829], [9.105, 0.208, 0.196], [6.576, 3.316, 6.929], [0.462, 3.142, 2.37], [0.222, 6.668, 2.493], [4.274, 5.988, 3.309], [7.941, 7.187, 1.633], [7.617, 7.425, 6.355], [6.431, 1.522, 4.504], [1.761, 4.668, 9.395], [6.691, 6.145, 3.674], [7.469, 1.885, 9.052], [9.595, 9.085, 6.022], [6.535, 9.7, 0.139], [2.018, 5.89, 7.074], [9.256, 5.414, 0.28], [1.161, 8.764, 4.019], [5.547, 8.204, 7.722], [2.55, 7.565, 2.099], [4.088, 9.124, 0.761], [0.067, 6.534, 8.443], [8.992, 3.499, 4.602], [3.993, 7.68, 5.589], [1.123, 1.668, 0.213], [4.319, 4.057, 8.176], [6.059, 8.688, 2.582], [7.613, 6.763, 8.788], [8.117, 2.209, 2.48], [4.987, 10.045, 5.838], [9.852, 6.307, 5.602]], "Sc": [[2.973, 3.211, 9.426]], "Si": [[1.177, 0.255, 4.225], [7.704, 0.313, 9.5], [4.9, 1.312, 5.064], [9.098, 6.059, 1.729], [4.329, 2.309, 2.423], [2.018, 0.257, 7.342], [6.6, 2.077, 2.962], [5.023, 3.843, 6.733], [7.161, 7.559, 3.01], [8.933, 7.679, 5.468], [9.857, 2.485, 5.519], [7.89, 2.838, 7.771], [7.163, 7.995, 7.799], [4.443, 8.773, 6.683], [5.504, 9.694, 1.39], [1.642, 6.092, 8.677], [0.506, 0.213, 9.87], [1.134, 5.447, 5.754], [1.483, 7.307, 3.288], [5.508, 5.016, 3.798], [2.687, 8.257, 0.643], [8.872, 5.721, 8.904], [3.74, 6.247, 4.859], [1.559, 2.108, 1.757], [9.259, 0.037, 7.201], [2.475, 2.408, 6.19], [9.131, 3.384, 2.979]]}}, "structure_relaxed_by_dft": {"cubic_cell_side_angstrom": 10.144, "positions_angstrom": {"N": [[2.057, 6.175, 4.495], [0.564, 10.14, 8.169], [3.088, 2.754, 1.41], [4.175, 2.539, 5.998], [5.572, 1.195, 1.888], [4.878, 5.058, 5.482], [1.18, 3.551, 5.83], [8.993, 1.802, 6.853], [5.567, 3.5, 2.96], [7.925, 9.532, 8.064], [1.984, 0.783, 5.692]], "O": [[3.168, 9.308, 7.584], [10.003, 1.189, 4.483], [8.612, 4.264, 8.199], [2.526, 7.196, 9.531], [1.613, 0.795, 2.728], [3.868, 1.431, 3.755], [8.332, 8.064, 4.01], [8.577, 4.778, 2.558], [1.425, 9.255, 0.437], [2.445, 1.861, 7.829], [9.093, 0.188, 0.197], [6.573, 3.318, 6.95], [0.475, 3.127, 2.388], [0.224, 6.669, 2.493], [4.289, 6.003, 3.314], [7.935, 7.163, 1.634], [7.606, 7.422, 6.36], [6.425, 1.505, 4.501], [1.739, 4.683, 9.396], [6.701, 6.124, 3.681], [7.47, 1.875, 9.057], [9.582, 9.087, 6.028], [6.537, 9.681, 0.139], [2.029, 5.898, 7.077], [9.263, 5.414, 0.281], [1.158, 8.768, 4.005], [5.547, 8.213, 7.725], [2.551, 7.58, 2.094], [4.09, 9.128, 0.761], [0.056, 6.538, 8.433], [9.005, 3.496, 4.617], [4.002, 7.683, 5.593], [1.092, 1.665, 0.223], [4.299, 4.055, 8.172], [6.058, 8.666, 2.581], [7.603, 6.766, 8.799], [8.127, 2.205, 2.496], [4.977, 10.045, 5.829], [9.86, 6.324, 5.601]], "Sc": [[2.969, 3.25, 9.41]], "Si": [[1.182, 0.257, 4.205], [7.698, 0.302, 9.498], [4.884, 1.309, 5.042], [9.094, 6.044, 1.733], [4.325, 2.31, 2.417], [2.025, 0.279, 7.343], [6.605, 2.079, 2.971], [5.025, 3.849, 6.74], [7.159, 7.531, 3.006], [8.917, 7.682, 5.471], [9.874, 2.477, 5.518], [7.89, 2.837, 7.781], [7.159, 7.988, 7.801], [4.443, 8.783, 6.682], [5.508, 9.684, 1.399], [1.63, 6.107, 8.67], [0.497, 0.212, 9.876], [1.141, 5.468, 5.754], [1.489, 7.303, 3.278], [5.499, 5.017, 3.792], [2.693, 8.264, 0.639], [8.865, 5.727, 8.906], [3.756, 6.254, 4.856], [1.569, 2.099, 1.754], [9.253, 0.041, 7.195], [2.485, 2.414, 6.189], [9.146, 3.367, 2.996]]}}, "run_times": ["a learned potential's quench at 7 K/ps in LAMMPS, 4 melts to a run, 4 runs (399 to 402 atoms): 4,401 to 5,748 s each on 4 vCPUs (AMD EPYC).", "a learned potential's quench of 6 small cells in LAMMPS (80 atoms): 212 s on 4 vCPUs (AMD EPYC).", "r²SCAN relaxation, 6 runs (78 to 80 atoms): 26 to 52 s each on 16 vCPUs (Intel Xeon).", "r²SCAN single point, 6 runs (78 to 80 atoms): 6 to 13 s each on 16 vCPUs (Intel Xeon).", "HSE06 single point, 6 runs (78 to 80 atoms): 13 to 38 s each on 16 vCPUs (Intel Xeon)."]}